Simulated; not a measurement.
{"material": "F-43m LiAlGe(100) on P4/nmm BiOF(001)", "family": "junctions of semiconductors and insulators", "design": {"substrate": "BiOF", "film": "LiAlGe", "fit": 1}, "method": "One abrupt interface between two stoichiometric slabs in vacuum, at 0 K, with the film strained to the substrate. Indices are on the axes of each space group's standard setting. Each crystal was relaxed beforehand in r²SCAN+rVV10 in VASP. The learned potential PET-MAD ranked its faces and endings, and with D3 chose the arrangement, and but for magnetic metals and some other magnets set the film's thinning and inner displacements and each slab's far face, which DFT holds as they are. r²SCAN+rVV10 in our DFT code (PAW, 480 eV, dipole correction) relaxed up to 6 Å on each side of the interface, and the same atoms of each slab alone, for up to three pairs of endings. The values are those of the pair with the highest work of separation less the cost of its two cuts, which is the potential's less what the bare slabs gain in DFT. Band edges are those of the unstrained bulk crystals in HSE06, plus any spin–orbit shift, lined up by the atoms' potentials in each slab's middle, and followed to the interface along any field there. The spin–orbit shifts of BiOF and LiAlGe are HSE06's own, on that build. They're how far the whole zone's edges move, against the mean potential, when the coupling is turned on. A bare slab's levels follow its field only until a band edge reaches the Fermi level, but the dipole follows it all the way, as the joined cell's levels do.", "check_against_measurements": {"summary": "The valence offsets were compared with published measurements on 103 pairs, whatever face was measured, and the conduction offsets on 40, many of them derived from measured gaps. They were 0.91 and 0.93 eV off (root mean square). Half of the valence offsets were within 0.38 eV, but 19 missed by over 1 eV, and the worst by 3.9 eV. Sorted afterwards, those with a face that is said to be made neutral by a partly filled plane, or with a warning of a field, did no better than predicting no change, and those with a gap of over 6 eV were about 1.2 eV off. The work and the dipole are unchecked. About a fifth of the library was added after this comparison: most of its magnets, ordered alloys and semimetals, every crystal of over 24 atoms, and those with Pr, Nd or a noble gas.", "properties": {"valence offset": {"bar": "missed, with a mean error in a change of 0.92 eV, against a bar of 0.35 and 1.76 for predicting no change", "least_change_taken_as_resolved": "0.95 eV"}, "conduction offset": {"bar": "missed, with a mean error in a change of 0.70 eV, against a bar of 0.35 and 1.42 for predicting no change", "least_change_taken_as_resolved": "0.95 eV"}}}, "known_limit": "Our DFT code often warns that a k-mesh, which is shifted off Γ, lacks the crystal's symmetry. For 107 bulk crystals with that warning, the HSE06 gaps were within 0.1 eV of VASP's. Its effect on the slabs is untested.", "warnings": ["Nothing tests how far the two crystals would react in time, or whether this interface could be grown. Other faces, endings or oxygen contents can give very different values."], "caution": "Some of these results are doubtful; see the notes after them.", "substrate": {"formula": "BiOF", "space_group": "P4/nmm", "lattice_lengths_A": [3.729, 3.729, 6.179], "face": "(001)", "cells_in_the_ending": 1, "outer_planes_before_relaxing": "F, Bi at 0.8 Å, O₂ at 2.1 Å", "on_the_relaxed_bare_face": "each element's outermost atom lies at a depth of 0.0 Å for F, 0.8 Å for Bi and 2.1 Å for O", "hse06_gap_eV": 4.09, "r2scan_rvv10_gap_without_spin_orbit_coupling_eV": 3.78, "spin_orbit_coupling_included": true, "bare_ionisation_energy_eV": 7.48, "bare_electron_affinity_eV": 3.39}, "film": {"formula": "LiAlGe", "space_group": "F-43m", "lattice_lengths_A": [5.951, 5.951, 5.951], "face": "(100)", "cells_in_the_ending": 4, "outer_planes_before_relaxing": "Li₂Al₂, Ge₄ at 1.5 Å, Li₄Al₄ at 3.0 Å", "on_the_relaxed_bare_face": "each element's outermost atom lies at a depth of 0.0 Å for Al, 0.2 Å for Li and 0.9 Å for Ge", "note": "The lattice lengths are the unstrained crystal's, and the bare levels the strained film's.", "hse06_gap_eV": 0.32, "r2scan_rvv10_gap_without_spin_orbit_coupling_eV": 0.25, "spin_orbit_coupling_included": true, "bare_ionisation_energy_eV": null, "bare_electron_affinity_eV": null}, "fit": "4 cells of LiAlGe(100) on 5 of BiOF(001), with [011] along [120], in 69.5 Å² and 186 atoms; the film is strained by −0.9% and −0.9% in the plane and +0.4% along its normal", "values": {"valence_offset_eV": null, "conduction_offset_eV": null, "work_of_separation_J_per_m2": 0.9, "shortest_distance_across_A": 1.83, "interface_dipole_eV": null, "alignment": null}, "standard_errors": {"valence_offset_eV": null, "conduction_offset_eV": null, "interface_dipole_eV": null}, "definitions": {"valence_offset_eV": "The film's valence edge less the substrate's.", "conduction_offset_eV": "The film's conduction edge less the substrate's.", "work_of_separation_J_per_m2": "The energy to part the interface into two relaxed slabs, with the film still strained.", "shortest_distance_across_A": "The shortest distance between an atom of the substrate and one of the film.", "interface_dipole_eV": "How far joining raises the film's levels against the substrate's, from where a common vacuum level puts them.", "standard_errors": "Rough allowances for tied endings, a field in a slab, charge in r²SCAN's bands or a semimetal's gap on the k-mesh. They aren't statistical, and leave out the method's own error."}, "search": ["the learned potential PET-MAD, with D3's dispersion, relaxed 32 placings, and has a work of separation of 1.04 J/m² for this one", "BiOF ends, before relaxing and in one cell of its face, in F, Bi at 0.8 Å, O₂ at 2.1 Å", "LiAlGe(100) is made neutral by a partly filled outer plane, and ends, before relaxing and in 4 cells of its face, in Li₂Al₂, Ge₄ at 1.5 Å, Li₄Al₄ at 3.0 Å"], "other_endings": [], "bonding": "shortest distance across 1.83 Å (Al–F, the film's atom first); contacts within 1.17 times their covalent radii and 0.7 Å of both atoms' shortest: Al–F 2.9 per nm² at 1.83–1.84 Å, Li–F 2.9 per nm² at 1.86 Å", "structure": {"cell_A": [[3.729, 7.458, 0.0], [-7.458, 3.729, 0.0], [0.0, 0.0, 56.0]], "symbols": "F Bi O O Bi F F Bi O O Bi F F Bi O O Bi F F Bi O O Bi F F Bi O O Bi F F Bi O O Bi F F Bi O O Bi F F Bi O O Bi F F Bi O O Bi F F Bi O O Bi F F Bi O O Bi F F Bi O O Bi F F Bi O O Bi F F Bi O O Bi F F Bi O O Bi F Li Al Li Al Ge Ge Ge Ge Li Al Li Al Li Al Li Al Ge Ge Ge Ge Li Al Li Al Li Al Li Al Ge Ge Ge Ge Li Al Li Al Li Al Li Al Ge Ge Ge Ge Li Al Li Al Li Al Li Al Ge Ge Ge Ge Li Al Li Al Li Al Li Al Ge Ge Ge Ge Li Al Li Al Li Al Li Al Ge Ge Ge Ge Li Al Li Al Li Al Li Al Ge Ge Ge Ge Li Al Li Al", "substrate_atoms": 90, "positions_from_the_learned_potential_A": [[-1.73, 3.9, 6.75], [-3.83, 5.47, 7.57], [-3.74, 3.71, 8.88], [-1.88, 5.58, 8.88], [-1.91, 3.67, 10.17], [-3.68, 5.67, 11.04], [-1.86, 3.73, 12.92], [-3.73, 5.59, 13.77], [-3.73, 3.73, 15.07], [-1.86, 5.59, 15.07], [-1.86, 3.73, 16.37], [-3.73, 5.59, 17.22], [-1.75, 3.79, 19.21], [-3.77, 5.51, 19.97], [-3.75, 3.72, 21.31], [-1.87, 5.59, 21.3], [-1.92, 3.76, 22.55], [-3.65, 5.63, 23.48], [-1.73, 7.63, 6.75], [-3.83, 9.2, 7.57], [-3.74, 7.44, 8.88], [-1.88, 9.3, 8.88], [-1.91, 7.4, 10.17], [-3.68, 9.4, 11.04], [-1.86, 7.46, 12.92], [-3.73, 9.32, 13.77], [-3.73, 7.46, 15.07], [-1.86, 9.32, 15.07], [-1.86, 7.46, 16.37], [-3.73, 9.32, 17.22], [-1.59, 7.46, 19.17], [-3.71, 9.36, 19.96], [-3.7, 7.45, 21.17], [-1.86, 9.32, 21.21], [-1.93, 7.52, 22.6], [-3.52, 9.34, 23.23], [-5.46, 3.9, 6.75], [-0.1, 1.75, 7.57], [3.71, 7.44, 8.88], [-5.61, 5.58, 8.88], [-5.64, 3.67, 10.17], [0.05, 1.94, 11.04], [-5.59, 3.73, 12.92], [0.0, 1.86, 13.77], [0.0, 0.0, 15.07], [-5.59, 5.59, 15.07], [-5.59, 3.73, 16.37], [0.0, 1.86, 17.22], [-5.6, 3.89, 19.18], [0.04, 1.96, 19.94], [-0.02, 0.03, 21.22], [-5.59, 5.6, 21.28], [-5.64, 3.66, 22.59], [-0.23, 1.83, 23.5], [-5.46, 7.63, 6.75], [-0.1, 5.47, 7.57], [-0.02, 3.71, 8.88], [1.84, 5.58, 8.88], [1.82, 3.67, 10.17], [0.05, 5.67, 11.04], [1.86, 3.73, 12.92], [-0.0, 5.59, 13.77], [0.0, 3.73, 15.07], [1.86, 5.59, 15.07], [1.86, 3.73, 16.37], [-0.0, 5.59, 17.22], [1.71, 3.62, 19.18], [-0.05, 5.59, 19.96], [0.01, 3.74, 21.37], [1.91, 5.6, 21.25], [-5.49, 7.45, 22.52], [0.43, 5.58, 23.52], [2.0, 7.63, 6.75], [-0.1, 9.2, 7.57], [-0.02, 7.44, 8.88], [-1.88, 1.85, 8.88], [1.82, 7.4, 10.17], [-3.68, 1.94, 11.04], [1.86, 7.46, 12.92], [-3.73, 1.86, 13.77], [0.0, 7.46, 15.07], [-1.86, 1.86, 15.07], [1.86, 7.46, 16.37], [-3.73, 1.86, 17.22], [1.68, 7.52, 19.2], [0.03, 9.22, 19.94], [0.01, 7.45, 21.36], [-1.89, 1.88, 21.33], [1.91, 7.44, 22.5], [-0.57, 9.34, 23.58], [-3.5, 10.25, 49.25], [-4.42, 8.38, 47.33], [-5.36, 6.53, 49.25], [-6.29, 4.66, 47.34], [2.34, 7.33, 47.4], [0.48, 3.6, 47.4], [-1.86, 9.44, 47.42], [-3.73, 5.7, 47.41], [-4.38, 3.7, 45.72], [0.24, 8.38, 45.96], [-2.51, 7.43, 45.73], [-1.62, 4.65, 45.96], [-0.72, 1.87, 45.71], [-3.49, 10.24, 45.55], [1.14, 5.6, 45.71], [-5.35, 6.51, 45.55], [-6.28, 4.65, 44.13], [-4.42, 8.37, 44.13], [-2.56, 2.78, 44.3], [-0.7, 6.51, 44.3], [-1.63, 4.65, 42.73], [-0.7, 1.85, 42.73], [0.24, 8.37, 42.73], [1.17, 5.58, 42.73], [-5.36, 6.51, 42.73], [-4.42, 3.71, 42.73], [-3.49, 10.24, 42.73], [-2.56, 7.44, 42.73], [-3.49, 5.58, 41.23], [-1.63, 9.31, 41.23], [0.24, 3.71, 41.23], [2.1, 7.44, 41.23], [1.17, 5.58, 39.74], [-5.36, 6.51, 39.74], [-0.7, 1.85, 39.74], [-3.49, 10.24, 39.74], [-2.56, 7.44, 39.74], [-1.63, 4.65, 39.74], [-4.42, 3.71, 39.74], [0.24, 8.37, 39.74], [-0.7, 6.51, 38.24], [-2.56, 2.78, 38.24], [-4.42, 8.37, 38.24], [-6.29, 4.65, 38.24], [-3.49, 10.24, 36.75], [-2.56, 7.44, 36.75], [-5.36, 6.51, 36.75], [-4.42, 3.71, 36.75], [0.24, 8.37, 36.75], [1.17, 5.58, 36.75], [-1.63, 4.65, 36.75], [-0.7, 1.85, 36.75], [2.1, 7.44, 35.25], [0.24, 3.71, 35.25], [-1.63, 9.31, 35.25], [-3.49, 5.58, 35.25], [-4.42, 3.71, 33.76], [0.24, 8.37, 33.76], [-2.56, 7.44, 33.76], [-1.63, 4.65, 33.76], [-0.7, 1.85, 33.76], [-3.49, 10.24, 33.76], [1.17, 5.58, 33.76], [-5.36, 6.51, 33.76], [-6.29, 4.65, 32.26], [-4.42, 8.37, 32.26], [-2.56, 2.78, 32.26], [-0.7, 6.51, 32.26], [-1.63, 4.65, 30.77], [-0.7, 1.85, 30.77], [0.24, 8.37, 30.77], [1.17, 5.58, 30.77], [-5.36, 6.51, 30.77], [-4.42, 3.71, 30.77], [-3.49, 10.24, 30.77], [-2.56, 7.44, 30.77], [-3.5, 5.58, 29.32], [-1.63, 9.31, 29.27], [0.24, 3.72, 29.31], [2.11, 7.43, 29.29], [1.13, 5.63, 27.82], [-5.38, 6.47, 27.76], [-0.64, 1.78, 27.82], [-3.53, 10.2, 27.66], [-2.69, 7.48, 27.77], [-1.62, 4.7, 27.78], [-4.34, 3.71, 27.78], [0.29, 8.39, 27.74], [-0.87, 6.62, 26.29], [-2.43, 2.85, 26.25], [-4.54, 8.31, 26.17], [-6.14, 4.54, 26.24], [-1.06, 9.38, 25.36], [0.59, 4.97, 25.23], [-3.59, 5.61, 25.33], [-0.19, 2.44, 25.22]], "relaxed_positions_A": [[-1.73, 3.9, 6.75], [-3.83, 5.47, 7.57], [-3.74, 3.71, 8.88], [-1.88, 5.58, 8.88], [-1.91, 3.67, 10.17], [-3.68, 5.67, 11.04], [-1.86, 3.73, 12.92], [-3.73, 5.59, 13.77], [-3.73, 3.73, 15.07], [-1.86, 5.59, 15.07], [-1.86, 3.73, 16.37], [-3.73, 5.59, 17.22], [-1.82, 3.78, 19.12], [-3.74, 5.54, 19.96], [-3.74, 3.71, 21.27], [-1.87, 5.6, 21.28], [-1.92, 3.75, 22.56], [-3.66, 5.58, 23.43], [-1.73, 7.63, 6.75], [-3.83, 9.2, 7.57], [-3.74, 7.44, 8.88], [-1.88, 9.3, 8.88], [-1.91, 7.4, 10.17], [-3.68, 9.4, 11.04], [-1.86, 7.46, 12.92], [-3.73, 9.32, 13.77], [-3.73, 7.46, 15.07], [-1.86, 9.32, 15.07], [-1.86, 7.46, 16.37], [-3.73, 9.32, 17.22], [-1.72, 7.38, 19.09], [-3.73, 9.36, 19.95], [-3.71, 7.45, 21.18], [-1.87, 9.32, 21.19], [-1.92, 7.52, 22.57], [-3.53, 9.42, 23.25], [-5.46, 3.9, 6.75], [-0.1, 1.75, 7.57], [3.71, 7.44, 8.88], [-5.61, 5.58, 8.88], [-5.64, 3.67, 10.17], [0.05, 1.94, 11.04], [-5.59, 3.73, 12.92], [0.0, 1.86, 13.77], [0.0, 0.0, 15.07], [-5.59, 5.59, 15.07], [-5.59, 3.73, 16.37], [0.0, 1.86, 17.22], [-5.63, 3.8, 19.1], [0.02, 1.93, 19.97], [-0.03, 0.04, 21.21], [-5.6, 5.6, 21.25], [-5.64, 3.67, 22.59], [-0.22, 1.8, 23.41], [-5.46, 7.63, 6.75], [-0.1, 5.47, 7.57], [-0.02, 3.71, 8.88], [1.84, 5.58, 8.88], [1.82, 3.67, 10.17], [0.05, 5.67, 11.04], [1.86, 3.73, 12.92], [0.0, 5.59, 13.77], [0.0, 3.73, 15.07], [1.86, 5.59, 15.07], [1.86, 3.73, 16.37], [0.0, 5.59, 17.22], [1.77, 3.68, 19.09], [-0.03, 5.6, 19.97], [0.0, 3.74, 21.32], [1.89, 5.59, 21.25], [-5.52, 7.44, 22.53], [0.37, 5.57, 23.44], [2.0, 7.63, 6.75], [-0.1, 9.2, 7.57], [-0.02, 7.44, 8.88], [-1.88, 1.85, 8.88], [1.82, 7.4, 10.17], [-3.68, 1.94, 11.04], [1.86, 7.46, 12.92], [-3.73, 1.86, 13.77], [0.0, 7.46, 15.07], [-1.86, 1.86, 15.07], [1.86, 7.46, 16.37], [-3.73, 1.86, 17.22], [1.77, 7.46, 19.12], [0.01, 9.28, 19.97], [-0.0, 7.46, 21.32], [-1.9, 1.87, 21.31], [1.9, 7.42, 22.52], [-0.56, 9.33, 23.52], [-3.49, 10.25, 49.16], [-4.41, 8.38, 47.24], [-5.35, 6.53, 49.16], [-6.28, 4.66, 47.25], [2.35, 7.33, 47.31], [0.49, 3.6, 47.31], [-1.85, 9.44, 47.33], [-3.72, 5.7, 47.32], [-4.37, 3.7, 45.63], [0.25, 8.38, 45.87], [-2.5, 7.43, 45.64], [-1.61, 4.65, 45.87], [-0.72, 1.88, 45.62], [-3.48, 10.24, 45.46], [1.15, 5.6, 45.62], [-5.34, 6.51, 45.46], [-6.27, 4.65, 44.04], [-4.41, 8.38, 44.04], [-2.55, 2.79, 44.21], [-0.69, 6.52, 44.21], [-1.62, 4.65, 42.64], [-0.69, 1.85, 42.64], [0.25, 8.37, 42.64], [1.18, 5.58, 42.64], [-5.35, 6.51, 42.64], [-4.41, 3.71, 42.64], [-3.48, 10.24, 42.64], [-2.55, 7.44, 42.64], [-3.48, 5.58, 41.14], [-1.62, 9.31, 41.14], [0.25, 3.71, 41.14], [2.11, 7.44, 41.14], [1.18, 5.58, 39.65], [-5.35, 6.51, 39.65], [-0.69, 1.85, 39.65], [-3.48, 10.24, 39.65], [-2.55, 7.44, 39.65], [-1.62, 4.65, 39.65], [-4.41, 3.71, 39.65], [0.25, 8.37, 39.65], [-0.69, 6.51, 38.15], [-2.55, 2.78, 38.15], [-4.41, 8.37, 38.15], [-6.28, 4.65, 38.15], [-3.48, 10.24, 36.66], [-2.55, 7.44, 36.66], [-5.35, 6.51, 36.66], [-4.41, 3.71, 36.66], [0.25, 8.37, 36.66], [1.18, 5.58, 36.66], [-1.62, 4.65, 36.66], [-0.69, 1.85, 36.66], [2.11, 7.44, 35.16], [0.25, 3.71, 35.16], [-1.62, 9.31, 35.16], [-3.48, 5.58, 35.16], [-4.41, 3.71, 33.67], [0.25, 8.37, 33.67], [-2.55, 7.44, 33.67], [-1.62, 4.65, 33.67], [-0.69, 1.85, 33.67], [-3.48, 10.24, 33.67], [1.18, 5.58, 33.67], [-5.35, 6.51, 33.67], [-6.28, 4.65, 32.17], [-4.41, 8.37, 32.17], [-2.55, 2.78, 32.17], [-0.69, 6.51, 32.17], [-1.62, 4.65, 30.68], [-0.69, 1.85, 30.68], [0.25, 8.37, 30.68], [1.18, 5.58, 30.68], [-5.35, 6.51, 30.68], [-4.41, 3.71, 30.68], [-3.48, 10.24, 30.68], [-2.55, 7.44, 30.68], [-3.49, 5.58, 29.23], [-1.62, 9.31, 29.18], [0.25, 3.72, 29.2], [2.12, 7.43, 29.2], [1.14, 5.64, 27.75], [-5.35, 6.46, 27.63], [-0.63, 1.77, 27.72], [-3.51, 10.2, 27.56], [-2.68, 7.48, 27.7], [-1.62, 4.69, 27.68], [-4.32, 3.71, 27.69], [0.29, 8.42, 27.66], [-0.85, 6.66, 26.21], [-2.45, 2.84, 26.13], [-4.52, 8.33, 26.07], [-6.11, 4.5, 26.13], [-1.07, 9.4, 25.31], [0.54, 4.94, 25.16], [-3.6, 5.53, 25.29], [-0.19, 2.39, 25.15]], "largest_force_eV_per_A": 0.187}, "notes_on_the_results": {"warnings": ["The slab of LiAlGe carries a field. The values are less sure for that.", "Alone, the slab of LiAlGe has states deep in its gap, as a face that isn't fully reconstructed does. Its bare levels, the dipole and the work may therefore be far from a real surface's, and so may the line-up where the crystals hardly bond.", "The joined cell has next to no gap in r²SCAN, so the offsets depend on how the states there are filled.", "The joined cell has rearranged, moving an atom of Li in LiAlGe by 2.2 Å, and another search could end elsewhere.", "Alone, the slab of LiAlGe has rearranged, moving an atom of Li by 2.2 Å, much as in the joined cell. Its bare levels are that slab's, and the work is measured against it.", "The comparison with measurements had no search of the whole zone, and took every spin–orbit shift from r²SCAN, so it doesn't test how the edges of BiOF and LiAlGe are found here."], "why_null": "Values of bare_ionisation_energy_eV, bare_electron_affinity_eV, valence_offset_eV, conduction_offset_eV, interface_dipole_eV and alignment that aren't known to be sound are left out."}, "run_times": ["structure search with the learned potential PET-MAD and D3 (186 atoms): 709 s on 16 vCPUs (AMD EPYC).", "r²SCAN+rVV10 potentials and edges of a bulk crystal in our DFT code, 2 runs (3 to 6 atoms): 4 to 5 s each on 16 vCPUs (AMD EPYC).", "HSE06 band edges of a bulk crystal in our DFT code, 2 runs (3 to 6 atoms): 5 to 6 s each on 16 vCPUs (AMD EPYC).", "r²SCAN+rVV10 relaxation of a slab in our DFT code, 3 runs (90 to 186 atoms): 80 to 1,018 s each on 16 vCPUs (AMD EPYC, Intel Xeon).", "r²SCAN+rVV10 single point of a slab in our DFT code (186 atoms): 245 s on 60 vCPUs (Intel Xeon).", "r²SCAN+rVV10 single point of a slab in our DFT code, 2 runs (90 to 96 atoms): 68 to 86 s each on 16 vCPUs (AMD EPYC).", "HSE06 band edges of BiOF, at listed points and over the zone, in our DFT code (6 atoms): 12 s on 16 vCPUs (AMD EPYC).", "HSE06 band edges of BiOF over the zone, without and with spin–orbit coupling, each started from r²SCAN, in our DFT code (6 atoms): 38 s on 16 vCPUs (Intel Xeon).", "HSE06 band edges of LiAlGe, at listed points and over the zone, in our DFT code (3 atoms): 9 s on 16 vCPUs (Intel Xeon).", "HSE06 band edges of LiAlGe over the zone, without and with spin–orbit coupling, each started from r²SCAN, in our DFT code (3 atoms): 64 s on 16 vCPUs (Intel Xeon)."]}